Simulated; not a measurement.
{"series": "Competing phases: perovskite CaTiO₃ with 1 M for Ca and 1 Ta for Ti in 8 formula units, with its cations in a quasi-random order, stress-free", "what_changes": "M", "about": "These values are gathered from the members' own records, and the series may have further members that aren't given here. A pair of members is compared in the methods that have both. The methods disagree on it if two put it in opposite orders, each by more than any stated margin, and it's otherwise too close to tell if one is within that margin. Signs are counted likewise. A percentage is null where the mean size is within the margin. Agreement between methods doesn't show that they're right.", "quantities": [{"quantity": "its energy over the compounds into which it could split, in meV per formula unit", "methods_and_checks": ["DFT in VASP at 0 K, in small ordered cells, from structures that the learned potential PET-MAD proposed. Each functional has its own relaxations, but for HSE06, which is on the r²SCAN+rVV10 structures. For such cells it has no check against measurements. A doped cell is one arrangement in one shape of cell, either of which can decide the sign of a change."], "members": [{"member": "K", "r²SCAN+rVV10": 84.7, "PBEsol": 82.5, "LDA": 88.4, "HSE06": 79.5}, {"member": "Na", "r²SCAN+rVV10": 26.7, "PBEsol": 24.9, "LDA": 28.5, "HSE06": 21.0}], "agreement": {"margin": 1.5, "all methods": {"on_each_member's_sign": {"agree": 2, "disagree": 0}, "on_each_pair's_order": {"agree": 1, "disagree": 0}}, "PBEsol against r²SCAN+rVV10": {"on_each_member's_sign": {"agree": 2, "disagree": 0}, "on_each_pair's_order": {"agree": 1, "disagree": 0}, "mean_difference": -2.0, "mean_absolute_difference_as_percent_of_the_mean_size": 3.6, "mean_absolute_difference_in_changes_between_members_as_percent_of_their_mean_size": 0.7}, "LDA against r²SCAN+rVV10": {"on_each_member's_sign": {"agree": 2, "disagree": 0}, "on_each_pair's_order": {"agree": 1, "disagree": 0}, "mean_difference": 2.75, "mean_absolute_difference_as_percent_of_the_mean_size": 4.9, "mean_absolute_difference_in_changes_between_members_as_percent_of_their_mean_size": 3.3}, "HSE06 against r²SCAN+rVV10": {"on_each_member's_sign": {"agree": 2, "disagree": 0}, "on_each_pair's_order": {"agree": 1, "disagree": 0}, "mean_difference": -5.45, "mean_absolute_difference_as_percent_of_the_mean_size": 9.8, "mean_absolute_difference_in_changes_between_members_as_percent_of_their_mean_size": 0.9}}}]}